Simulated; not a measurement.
{"property": "structure and energy of a dislocation's core", "host": "AlN", "host_structure": "wurtzite", "dislocation": "threading mixed (a+c) dislocation", "burgers_vector": "1/3⟨11-23⟩, 5.87 Å long", "line": "[0001]", "glide_plane": "{1-100}", "form": "another bonding, which relaxed from the start '5/7 ring' (rings as seen along the line)", "series": "The threading mixed (a+c) dislocation by host and by form, and the dislocations of AlN.", "cell": "A periodic cell of 336 atoms, 5.0 Å long along the line, has two straight dislocations of opposite sign. Each lies 17 Å from the nearest other, and the cell was strained to cancel its mean stress, except along the line.", "method": "Plane-wave PAW DFT, at 0 K, with no vibrations or spin–orbit coupling. Every run has a cutoff of 330 eV (the middle of its fade, and below the program's default for many elements) and Gaussian smearing of 0.01 eV. r²SCAN relaxed the structures, at its own lattice. The values in HSE06 and a dielectric-dependent r²SCAN hybrid (23.6% exact exchange, which is 1/ε∞ in r²SCAN) are single points on those. Each supercell's energy follows the DFT code's search for lower electronic states, magnetic ones included. Forces are under 0.005 eV/Å on a 1×1×2 k-mesh that is shifted by a quarter step. The final energies and bands are on Γ-centred meshes, of 1×1×8 in r²SCAN, and 1×1×4 in HSE06 and the dielectric-dependent r²SCAN hybrid.", "search": "Classical potentials, fitted to other crystals of this sort or to this one, relaxed 2397 starts from elasticity, some after heating. DFT relaxed 3 of their low or well-known forms. It also relaxed 3 from further searches in this crystal or its relatives, by DFT or with a potential's help. The learned potential PET-MAD then relaxed 320 random leaps from the lowest, and DFT relaxed 3 of its other forms. Only neutral, stoichiometric cells of this period were tried.", "definition": "Energies are for each Å of one dislocation, as the mean of the two. The excess is over the same atoms in the perfect crystal, and depends on this cell. The core's energy is that less the array's anisotropic elastic energy, such that a lone dipole of width d along x has 2 E_core + 2 K ln(d/b). So it depends on the choice of b as the core's radius. The excess volume is the cell's over the crystal's for the same atoms, at the crystal's length along the line. It includes the change that would cancel the relaxation's leftover stress, by linear elasticity. Forms are compared by the core's energy, with r²SCAN's elastic energies in every method.", "known_errors": "This kind of calculation missed its check against measurements. Only 4 of 11 HSE06 level depths were within a factor of 1.5 (median error 61%), and those of partials in CdTe, ZnSe and GaN, which charge each other in these cells, were 680–850% too deep. r²SCAN matched 9 of 11 imaged forms, no better than guessing, missing AlN's edge and GaN's mixed core. Two spacings in CdTe were 1% and 11% too wide. Energies and bond lengths are unchecked. For the lowest forms of 12 partials and Lomer dislocations, a cell with 1.8 times the atoms changed the core's energy by 0.005 eV/Å (2%) on average, and the array's HSE06 gap by 0.05 eV (5%). Split and metallic cores can change several times as much. In 19 random cases, twice as many leaps from another seed found a lower form twice, by up to 0.015 eV/Å (4%), and once missed the first search's, by 0.07 eV/Å (12%). In 58 tests of r²SCAN, PBEsol and RPBE on small cells, these settings gave forces within 0.5% of those at 600 eV with the default cores.", "doubts": ["Some of these results are doubtful; see the notes after them."], "excess_energy_eV_per_ang": {"r²SCAN": 4.722, "HSE06": 4.671, "dielectric-dependent r²SCAN hybrid": 4.889}, "agreement": "They span 0.218 eV/Å, or 5% of their mean size.", "in_r²SCAN": {"core_energy_eV_per_ang": 3.001, "elastic_energy_eV_per_ang": 1.722, "prefactor_K_eV_per_ang": 2.389, "excess_volume_ang3_per_ang": 0.2, "crystal": {"lattice_ang": {"a": 3.107, "c": 4.978}, "stiffness_GPa": {"C11": 409, "C12": 138, "C13": 106, "C33": 385, "C44": 124}}}, "forms": {"energy_over_r²SCAN's_lowest_form_eV_per_ang": {"first core: a bonding from a further search; second core: a bonding from a further search, split or spread over 8 Å": {"r²SCAN": 0.0, "HSE06": 0.0, "dielectric-dependent r²SCAN hybrid": 0.0}, "another bonding, which relaxed from the start '5/7 ring' (rings as seen along the line)": {"r²SCAN": 0.363, "HSE06": 0.367, "dielectric-dependent r²SCAN hybrid": 0.395}}, "agreement": "No method puts another form more than 0.005 eV/Å below r²SCAN's lowest.", "starts_that_gave_no_form_of_their_own": {"double 5/6 ring, around a split column": "It became another, higher form."}}, "Kohn_Sham_levels": {"about": "In eV above the perfect crystal's valence edge, as the potential at the atoms farthest from the cores places it, and at the mesh's k-points. They include the shifts from the array's strain. Where has_gap is false, bands overlap or are partly filled. bands has up to four filled and four empty ones that reach into the gap (in a magnetic cell each is one spin's), each as its lowest and highest level, its filling, and at its end nearest mid-gap its shares within 2.3 bonds of each core (where an even spread gives 0.08).", "r²SCAN": {"crystal's_gap": 4.91, "highest_filled_level": 1.19, "lowest_empty_level": 3.49, "has_gap": true}, "HSE06": {"crystal's_gap": 5.59, "highest_filled_level": 1.13, "lowest_empty_level": 4.19, "has_gap": true, "bands": [[0.5, 0.77, 1.0, 0.11, 0.73], [0.5, 0.77, 1.0, 0.73, 0.11], [0.84, 1.13, 1.0, 0.19, 0.45], [0.84, 1.13, 1.0, 0.45, 0.19], [4.19, 4.79, 0.0, 0.4, 0.43], [4.25, 4.79, 0.0, 0.45, 0.42], [5.46, 5.77, 0.0, 0.2, 0.2]]}, "dielectric-dependent r²SCAN hybrid": {"crystal's_gap": 6.64, "highest_filled_level": 1.15, "lowest_empty_level": 5.17, "has_gap": true}}, "structure_in_r²SCAN": {"about": "z is along the line, and y normal to {1-100}. The atoms nearest to a core are given as element, x, y and z in Å from its middle, and Löwdin charge in e (less the cell's mean). Atoms count as bonded within 1.2 times the crystal's bond, and like ones that share no unlike neighbour within 1.22 times their covalent radii's sum and 1.4 bonds (1.5 if both lack a neighbour).", "cell_ang": [[18.62, -18.92, 2.18], [18.61, 18.92, -2.8], [0.0, 0.0, 4.98]], "one of the two cores": {"period_ang": 4.98, "in_4.98_ang_of_line": {"rings_of_3_4_5_or_7_atoms": {}, "atoms_without_their_four_usual_neighbours": {"Al bonded to 3 N": 2, "N bonded to 3 Al": 2}}, "shortest_and_longest_bonds_ang": {"Al–N": [1.8, 2.11]}, "least_and_greatest_bond_angle_deg": [87, 136], "least_and_greatest_Voronoi_volume_percent_over_the_crystal's": [-10.3, 27.7], "atoms": ["N -0.94 1.67 1.92 -1.05", "Al 0.74 1.77 2.78 1.07", "Al -0.13 -1.96 3.81 1.03", "N 0.76 1.81 4.65 -1.07", "N -0.35 -1.99 0.64 -1.03", "N 1.74 -1.06 3.96 -1.01", "Al -1.03 1.80 0.05 1.04", "Al 2.01 -0.96 2.16 1.04", "N -1.97 -1.09 2.69 -1.02", "Al 2.14 0.71 4.95 1.06", "Al -1.99 -1.11 0.80 1.04", "N 2.19 0.84 1.89 -1.04", "Al -2.36 0.74 2.83 1.05", "N -2.43 0.67 4.73 -1.03"]}}, "notes_on_the_results": {"doubts": ["The lowest form is in two parts, which the subtracted elastic energy takes as one thin line. "]}, "run_times": ["r²SCAN relaxations of a clean dipole's atoms and cell, in the DFT code, 8 runs (336 atoms): 418 to 881 s each on 8 vCPUs (AMD EPYC, Intel Xeon).", "r²SCAN single point of a clean dipole, with a search for lower electronic states, in the DFT code (336 atoms): 220 s on 16 vCPUs (AMD EPYC).", "HSE06 single point of a clean dipole, with a search for lower electronic states, in the DFT code (336 atoms): 26 s on one H200.", "dielectric-dependent r²SCAN hybrid single point of a clean dipole, with a search for lower electronic states, in the DFT code (336 atoms): 45 s on one H200.", "a search for other forms of the cores, with the learned potential PET-MAD, 2 runs (336 atoms): 735 to 809 s each on 16 vCPUs (AMD EPYC).", "r²SCAN single point of the perfect supercell, with a search for lower electronic states, in the DFT code (336 atoms): 172 s on 16 vCPUs (AMD EPYC).", "HSE06 single point of the perfect supercell, with a search for lower electronic states, in the DFT code (336 atoms): 22 s on one H200.", "dielectric-dependent r²SCAN hybrid single point of the perfect supercell, with a search for lower electronic states, in the DFT code (336 atoms): 29 s on one H100."]}